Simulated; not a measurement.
{"subject": "Diffusion of O along the coincidence interface of Ir(111) with Si-terminated 3C-SiC(111)", "series": ["Solutes and the host's own atoms diffusing along the coincidence interface of Ir(111) with Si-terminated 3C-SiC(111), in which the moving element changes", "Diffusion of O along interfaces of Ir (fcc), in which the liner or cap changes"], "method": "Plane-wave PAW r²SCAN, at a cutoff of 570 eV, with no spin–orbit coupling, zero-point energy, tunnelling or entropy. The periodic cell has 144 sites and one defect, 9.4 Å from its images. Its size is fixed, as are the atoms at its second interface, 13.2 Å away through the Ir and 10.3 Å on the other side. The perfect crystal's cell has 108 sites, and meshes that are about as dense. A learned potential proposed the defect's forms and the hops between them, some of several atoms at once, from 4.5 Å into the Ir, where heights are negative, to 1.0 Å beyond the interface. The guest wasn't tried on the sites of the SiC or inside that, where it may lie lower. An optimiser of ours then relaxed on r²SCAN's forces the forms that might be lowest, and the forms and saddles of the lowest routes, aiming at 0.03 eV/Å, on 6 k-points and with a Gaussian smearing of 0.25 eV. Those runs had no spin. Hops in which atoms pass from site to site in a ring round the cell were left out. Each relaxed hop was traced from end to end, in steps that move no atom by more than about 1 Å, so a short one may have no points but its ends and its top. No frequencies were calculated. Each energy is a single point on 31 k-points, with a search for lower electronic states, extrapolated from a smearing of 0.15 eV. There the program solves a few k-points and interpolates to the rest, and the search's trials take a coarser mesh. The other methods are such single points on r²SCAN's deciding structures, on 31 k-points, scaled to their own volume of Ir: PBEsol (510 eV, lengths × 0.9959) and RPBE (510 eV, lengths × 1.011). Lengths, charges and moments are r²SCAN's. A route is a chain of hops that carries O on without end, at least partly along the named direction, and its migration barrier is its highest point over that defect's lowest form. Each activation energy counts from the lowest state in its own cell, so where the interface binds the mover it can have a higher one than the crystal and still carry more. An activation energy adds the cost of forming that defect from the lowest state of O in the same cell, with the host's atoms taken from or given to the perfect crystal. O was made to travel only as an interstitial.", "known_errors": "In random cases without a gap, a second search, twice as hard and on another potential, changed the easiest direction's value by 0.03 eV on average (2% of the mean value), and by over 0.1 eV in 4 of 32, and the other direction's by 0.02 eV on average (1% of the mean value), and by over 0.1 eV in 3 of 32. In tests, mostly of metals' grain boundaries, a new search in a cell of about twice the area changed the easiest direction's value by 0.15 eV on average (8% of the mean value), and by over 0.1 eV in 7 of 12, and the other direction's by 0.13 eV on average (6% of the mean value), and by over 0.1 eV in 3 of 11. One ordered boundary or interface at 0 K isn't a real one, which is more disordered and has many routes.", "lab_check": "This sort missed its lab check, of activation energies along wires' interfaces. Differences between liners or caps were off by 0.39 eV, or 128% of their measured size. Real liners and caps are often amorphous, and ours are crystals.", "clean_interface": {"method": "r²SCAN", "surface_cells_of_wire_and_partner": [4, 3], "angle_between_their_shortest_lattice_vectors_deg": 30.0, "wire_strain_percent": 0, "partner_principal_strains_percent": [1.9, 1.9], "wire_thickness_A": 13.2, "partner_thickness_A": 10.3, "wire_atoms_in_a_full_layer": 12, "wire_atoms_added_at_the_interface": 0, "wires_outer_layers": [{"atoms": 12, "spacing_from_the_partners_first_layer_A": 2.29}], "pairs_across_the_interface": {"Ir-C": {"shortest_A": 2.82}, "Ir-Si": {"shortest_A": 2.41, "within_3.02_A": {"pairs_per_nm2": 23.4, "mean_A": 2.69}}}, "work_of_separation_J_m2": 4.42, "work_of_parting_one_layer_within_the_wire_J_m2": 4.22, "found_by": "learned potentials' searches over translations and the number of the wire's atoms, with the lowest forms relaxed in r²SCAN. The orientation and termination were chosen, and the interface was kept sharp."}, "in_the_perfect_crystal": [{"defect": "O on a site", "searched": {"PET-MAD": {"starts": 5, "forms": 1}, "r²SCAN": {"forms": 1}}, "forms": [{"form": "A", "O": {"neighbours_A": {"Ir": [1.98, 1.98, 1.98]}, "next_atom_beyond_those_A": 2.99, "Voronoi_volume_A3": 13.6, "from_the_nearest_Ir_site_A": 1.2, "Bader_charge_e": -0.85}, "over_the_lowest_form_eV": {"r²SCAN": 0.0}}], "lowest_form_over_the_lowest_state_of_O_here_eV": {"r²SCAN": 0.0, "PBEsol": 0.0, "RPBE": 0.0}}, {"defect": "O as an interstitial", "searched": {"PET-MAD": {"starts": 23, "forms": 2, "paths": 8}, "r²SCAN": {"forms": 2, "paths": 2}}, "forms": [{"form": "A", "O": {"neighbours_A": {"Ir": [1.94, 1.94, 1.94, 1.94]}, "next_atom_beyond_those_A": 3.19, "Voronoi_volume_A3": 10.7, "Bader_charge_e": -0.95}, "over_the_lowest_form_eV": {"r²SCAN": 0.0}}, {"form": "B", "O": {"neighbours_A": {"Ir": [1.91, 1.92, 2.1, 2.11, 2.46, 2.48]}, "next_atom_beyond_those_A": 2.92, "Voronoi_volume_A3": 9.6, "Bader_charge_e": -0.93}, "over_the_lowest_form_eV": {"r²SCAN": 2.51}}], "lowest_form_over_the_lowest_state_of_O_here_eV": {"r²SCAN": 0.3, "PBEsol": 0.3, "RPBE": 0.42}, "main_hops": [{"hop": 1, "between_forms": ["A", "B"], "atoms_that_move_A": [["O", 1.28]], "O_at_the_top": {"neighbours_A": {"Ir": [1.91, 1.91, 1.91]}, "next_atom_beyond_those_A": 2.51, "Voronoi_volume_A3": 9.9, "Bader_charge_e": -0.94}, "top_over_its_two_ends_eV": {"r²SCAN": [2.56, 0.05]}, "top_over_the_lowest_form_eV": {"r²SCAN": 2.56}}], "lowest_route_in_any_direction": {"hops_in_a_repeat": 2, "repeat_A": 2.72, "highest_hop": 1, "migration_barrier_eV": {"r²SCAN": 2.56, "PBEsol": 2.35, "RPBE": 2.21}}}], "at_the_interface": [{"defect": "O on a site", "searched": {"PET-MAD": {"starts": 20, "forms": 4}, "r²SCAN": {"forms": 1}}, "forms": [{"form": "A", "O": {"height_A": -0.35, "neighbours_A": {"Si": [1.67], "Ir": [2.03, 2.1]}, "next_atom_beyond_those_A": 2.69, "Voronoi_volume_A3": 14.4, "from_the_nearest_Ir_site_A": 1.29, "Bader_charge_e": -1.29}, "over_the_lowest_form_eV": {"r²SCAN": 0.0}}], "lowest_form_over_the_lowest_state_of_O_here_eV": {"r²SCAN": 0.03, "PBEsol": 0.29, "RPBE": 0.13}}, {"defect": "O as an interstitial", "searched": {"PET-MAD": {"starts": 80, "forms": 20, "paths": 138}, "r²SCAN": {"forms": 4, "paths": 6, "further_tops_looked_at": 4}}, "forms": [{"form": "A", "O": {"height_A": 0.81, "neighbours_A": {"C": [1.45], "Si": [1.64]}, "next_atom_beyond_those_A": 2.12, "Voronoi_volume_A3": 10.4, "Bader_charge_e": -1.37}, "over_the_lowest_form_eV": {"r²SCAN": 0.0}}, {"form": "B", "O": {"height_A": -0.13, "neighbours_A": {"Si": [1.69], "Ir": [2.01, 2.05, 2.1]}, "next_atom_beyond_those_A": 2.6, "Voronoi_volume_A3": 10.5, "Bader_charge_e": -1.28}, "over_the_lowest_form_eV": {"r²SCAN": 0.21}}, {"form": "C", "O": {"height_A": -0.1, "neighbours_A": {"Si": [1.68], "Ir": [1.98, 2.04, 2.15]}, "next_atom_beyond_those_A": 2.58, "Voronoi_volume_A3": 10.6, "Bader_charge_e": -1.26}, "over_the_lowest_form_eV": {"r²SCAN": 0.71}}], "lowest_form_over_the_lowest_state_of_O_here_eV": {"r²SCAN": 0.0, "PBEsol": 0.0, "RPBE": 0.0}, "main_hops": [{"hop": 1, "between_forms": ["B", "C"], "atoms_that_move_A": [["O", 1.14]], "O_at_the_top": {"height_A": -0.0, "neighbours_A": {"Si": [1.61], "Ir": [1.94, 2.0]}, "next_atom_beyond_those_A": 2.51, "Voronoi_volume_A3": 11.2, "Bader_charge_e": -1.3}, "top_over_its_two_ends_eV": {"r²SCAN": [0.7, 0.2]}, "top_over_the_lowest_form_eV": {"r²SCAN": 0.91}}, {"hop": 2, "between_forms": ["B", "C"], "atoms_that_move_A": [["O", 1.98]], "O_at_the_top": {"height_A": 0.17, "neighbours_A": {"Si": [1.74, 2.19], "Ir": [2.01, 2.02], "C": [2.3]}, "next_atom_beyond_those_A": 2.52, "Voronoi_volume_A3": 9.5, "Bader_charge_e": -1.28}, "top_over_its_two_ends_eV": {"r²SCAN": [1.35, 0.85]}, "top_over_the_lowest_form_eV": {"r²SCAN": 1.56}}, {"hop": 3, "between_forms": ["B", "B"], "atoms_that_move_A": [["O", 2.74]], "O_at_the_top": {"height_A": 0.44, "neighbours_A": {"Si": [1.9, 1.9, 1.92], "Ir": [1.97]}, "next_atom_beyond_those_A": 2.33, "Voronoi_volume_A3": 9.1, "Bader_charge_e": -1.45}, "top_over_its_two_ends_eV": {"r²SCAN": [1.7, 1.7]}, "top_over_the_lowest_form_eV": {"r²SCAN": 1.91}}], "lowest_route_along_[-101]": {"hops_in_a_repeat": 3, "repeat_A": {"[-101]": 5.44, "[1-21]": 0.0}, "highest_hop": 3, "migration_barrier_eV": {"r²SCAN": 1.91, "PBEsol": 1.69, "RPBE": 1.82}}, "lowest_route_along_[1-21]": {"hops_in_a_repeat": 3, "repeat_A": {"[-101]": 2.72, "[1-21]": 4.71}, "highest_hop": 3, "migration_barrier_eV": {"r²SCAN": 1.91, "PBEsol": 1.69, "RPBE": 1.82}}}], "result": {"in the perfect crystal": {"carried_in_r²SCAN_by": "O as an interstitial", "activation_energy_eV": {"r²SCAN": 2.86, "PBEsol": 2.65, "RPBE": 2.63}}, "along [-101]": {"carried_in_r²SCAN_by": "O as an interstitial", "activation_energy_eV": {"r²SCAN": 1.91, "PBEsol": 1.69, "RPBE": 1.82}}, "along [1-21]": {"carried_in_r²SCAN_by": "O as an interstitial", "activation_energy_eV": {"r²SCAN": 1.91, "PBEsol": 1.69, "RPBE": 1.82}}, "segregation_energy_eV_negative_if_bound": {"r²SCAN": -2.44, "PBEsol": -2.57, "RPBE": -2.37}, "easiest_top_over_the_lowest_state_in_the_perfect_crystal_eV": {"r²SCAN": -0.53, "PBEsol": -0.88, "RPBE": -0.56}, "easiest_direction_less_the_perfect_crystal_eV": {"r²SCAN": -0.95, "PBEsol": -0.96, "RPBE": -0.81}, "agreement": "The methods agree on the sign. In r²SCAN, PBEsol and RPBE the activation energy is lower along the interface. They span 0.15 eV, or 16% of the largest.", "with_the_segregation_energy_counted": {"about": "That difference plus the segregation energy is the change in the activation energy of the flux of O, while it's dilute and in equilibrium with the perfect crystal. A strongly bound one soon fills its sites, and then gains less.", "easiest_direction_less_the_perfect_crystal_eV": {"r²SCAN": -3.39, "PBEsol": -3.53, "RPBE": -3.19}, "agreement": "The methods agree on the sign. In r²SCAN, PBEsol and RPBE that flux has a lower activation energy along the interface. They span 0.34 eV, or 10% of the largest."}, "log10_rates": {"about": "The common logarithm of (kT/h) exp(−E/kT), per second, with that activation energy as E. The prefactor is assumed, and entropies and correlation are left out, so it may be off by a few powers of ten.", "at_100_C": {"easiest direction": {"r²SCAN": -12.9, "PBEsol": -9.9, "RPBE": -11.7, "spread": 3.0}, "perfect crystal": {"r²SCAN": -25.7, "PBEsol": -22.9, "RPBE": -22.6, "spread": 3.1}}, "at_400_C": {"easiest direction": {"r²SCAN": -1.2, "PBEsol": 0.5, "RPBE": -0.5, "spread": 1.7}, "perfect crystal": {"r²SCAN": -8.3, "PBEsol": -6.7, "RPBE": -6.5, "spread": 1.8}}}}, "structures": {"of": "O as an interstitial, at the interface, relaxed in r²SCAN", "cell_A": [[8.1561, 4.7089, 0.0], [-8.1561, 4.7089, 0.0], [0.0, 0.0, 23.4848]], "interface_at_z_A": 11.74, "symbols": "Ir Ir Ir Ir Si Si Si C C C Ir Ir Ir Ir Si Si Si C C C Ir Ir Ir Ir Si Si Si C C C Ir Ir Ir Ir Ir Ir Ir Ir Ir Ir Ir Ir Ir Ir Ir Ir Ir Ir Ir Ir Si Si Si C C C Si Si Si C C C Si Si Si C C C Ir Ir Ir Ir Ir Ir Ir Ir Ir Ir Ir Ir Ir Ir Ir Ir Ir Ir Ir Ir Si Si Si C C C Si Si Si C C C Si Si Si C C C Ir Ir Ir Ir Ir Ir Ir Ir Ir Ir Ir Ir Ir Ir Ir Ir Ir Ir Ir Ir Si Si Si C C C Si Si Si C C C Si Si Si C C C O", "lowest_form_A": [[0.9, 3.14, 23.01], [2.29, 0.78, 23.01], [4.99, 0.76, 23.01], [-1.8, 3.13, 23.06], [2.73, 1.57, 20.45], [-2.7, 4.69, 20.45], [-0.01, 3.13, 20.45], [-1.8, 3.13, 20.97], [0.91, 1.56, 21.09], [0.91, 4.7, 21.06], [-1.82, 7.85, 23.01], [-0.43, 5.49, 23.01], [2.27, 5.46, 23.01], [-4.52, 7.84, 23.06], [0.01, 6.28, 20.45], [-5.42, 9.4, 20.45], [-2.72, 7.84, 20.45], [-4.52, 7.84, 20.97], [-1.8, 6.27, 21.09], [-1.8, 9.41, 21.06], [3.62, 7.85, 23.01], [5.01, 5.49, 23.01], [7.7, 5.46, 23.01], [0.91, 7.84, 23.06], [5.45, 6.28, 20.45], [0.02, 9.4, 20.45], [2.71, 7.84, 20.45], [0.91, 7.84, 20.97], [3.63, 6.27, 21.09], [3.63, 9.41, 21.06], [2.28, 2.34, 1.74], [0.93, 4.7, 1.68], [-1.8, 4.71, 1.74], [-0.42, 2.34, 1.74], [3.67, 1.56, 3.93], [2.3, 3.91, 3.93], [-0.41, 3.92, 3.93], [0.94, 1.56, 3.96], [5.03, 0.78, 6.15], [-1.76, 3.13, 6.18], [0.97, 3.13, 6.15], [2.32, 0.76, 6.15], [-1.73, 4.7, 8.37], [-0.38, 2.33, 8.39], [2.34, 2.36, 8.34], [0.97, 4.7, 8.37], [-0.36, 3.85, 10.62], [1.03, 1.55, 10.5], [3.72, 1.56, 10.51], [2.36, 3.97, 10.57], [3.2, 1.56, 12.77], [2.62, 4.62, 12.88], [-0.24, 3.24, 12.94], [-1.94, 3.14, 13.64], [0.5, 1.56, 13.52], [0.85, 4.68, 13.6], [0.87, 4.69, 15.46], [-1.87, 3.13, 15.48], [0.85, 1.56, 15.43], [-0.95, 1.56, 16.07], [-0.95, 4.7, 16.06], [1.78, 3.12, 16.05], [1.79, 3.12, 17.94], [-0.93, 1.56, 17.95], [-0.93, 4.7, 17.94], [-2.74, 4.7, 18.56], [-0.01, 3.13, 18.56], [2.7, 1.55, 18.56], [-0.44, 7.04, 1.74], [-1.79, 9.41, 1.67], [-4.51, 9.42, 1.74], [-3.14, 7.05, 1.74], [0.95, 6.26, 3.93], [-0.42, 8.62, 3.93], [-3.13, 8.63, 3.93], [-1.77, 6.27, 3.96], [2.31, 5.49, 6.15], [-4.47, 7.84, 6.17], [-1.74, 7.84, 6.15], [-0.4, 5.47, 6.15], [-4.46, 9.41, 8.37], [-3.08, 7.06, 8.34], [-0.39, 7.06, 8.38], [-1.74, 9.41, 8.37], [-3.07, 8.57, 10.6], [-1.72, 6.27, 10.55], [0.93, 6.27, 10.61], [-0.36, 8.68, 10.62], [0.05, 6.27, 12.87], [-0.24, 9.3, 12.94], [-2.78, 7.92, 12.9], [-4.53, 7.85, 13.61], [-1.84, 6.27, 13.42], [-1.94, 9.4, 13.64], [-1.87, 9.41, 15.49], [-4.56, 7.83, 15.46], [-1.84, 6.27, 15.4], [-3.64, 6.27, 16.06], [-3.68, 9.41, 16.07], [-0.94, 7.83, 16.06], [-0.93, 7.83, 17.94], [-3.63, 6.27, 17.94], [-3.66, 9.41, 17.95], [-5.46, 9.42, 18.56], [-2.72, 7.84, 18.56], [-0.02, 6.26, 18.56], [5.0, 7.04, 1.74], [3.65, 9.4, 1.68], [0.92, 9.42, 1.74], [2.3, 7.05, 1.74], [6.38, 6.26, 3.93], [5.02, 8.62, 3.93], [2.31, 8.62, 3.93], [3.66, 6.26, 3.96], [7.75, 5.49, 6.16], [0.96, 7.83, 6.18], [3.69, 7.84, 6.14], [5.04, 5.48, 6.15], [0.98, 9.41, 8.37], [2.34, 7.05, 8.36], [5.05, 7.05, 8.38], [3.7, 9.4, 8.35], [2.36, 8.57, 10.57], [3.7, 6.27, 10.56], [6.36, 6.27, 10.62], [5.08, 8.67, 10.6], [5.43, 6.27, 12.89], [5.37, 9.33, 12.9], [2.63, 7.92, 12.88], [0.85, 7.86, 13.6], [3.55, 6.27, 13.42], [3.63, 9.4, 13.62], [3.59, 9.41, 15.47], [0.87, 7.84, 15.45], [3.58, 6.27, 15.4], [1.78, 6.27, 16.05], [1.77, 9.42, 16.05], [4.48, 7.83, 16.07], [4.5, 7.83, 17.95], [1.8, 6.27, 17.94], [1.79, 9.41, 17.94], [-0.02, 9.42, 18.56], [2.71, 7.84, 18.56], [5.41, 6.26, 18.56], [1.57, 1.56, 12.56]], "top_of_the_easiest_route_A": [[0.9, 3.14, 23.01], [2.29, 0.78, 23.01], [4.99, 0.76, 23.01], [-1.8, 3.13, 23.06], [2.73, 1.57, 20.45], [-2.7, 4.69, 20.45], [-0.01, 3.13, 20.45], [-1.8, 3.13, 20.97], [0.91, 1.56, 21.09], [0.91, 4.7, 21.06], [-1.82, 7.85, 23.01], [-0.43, 5.49, 23.01], [2.27, 5.46, 23.01], [-4.52, 7.84, 23.06], [0.01, 6.28, 20.45], [-5.42, 9.4, 20.45], [-2.72, 7.84, 20.45], [-4.52, 7.84, 20.97], [-1.8, 6.27, 21.09], [-1.8, 9.41, 21.06], [3.62, 7.85, 23.01], [5.01, 5.49, 23.01], [7.7, 5.46, 23.01], [0.91, 7.84, 23.06], [5.45, 6.28, 20.45], [0.02, 9.4, 20.45], [2.71, 7.84, 20.45], [0.91, 7.84, 20.97], [3.63, 6.27, 21.09], [3.63, 9.41, 21.06], [2.26, 2.33, 1.74], [0.91, 4.7, 1.67], [-1.81, 4.71, 1.74], [-0.44, 2.34, 1.74], [3.63, 1.55, 3.93], [2.27, 3.91, 3.93], [-0.45, 3.91, 3.92], [0.91, 1.55, 3.96], [4.99, 0.78, 6.14], [-1.81, 3.12, 6.17], [0.92, 3.13, 6.14], [2.27, 0.76, 6.14], [-1.82, 4.7, 8.35], [-0.45, 2.33, 8.35], [2.28, 2.32, 8.32], [0.9, 4.7, 8.35], [-0.46, 3.86, 10.56], [0.91, 1.51, 10.47], [3.6, 1.52, 10.55], [2.29, 3.96, 10.47], [2.75, 1.64, 12.92], [2.68, 4.62, 13.0], [0.06, 3.19, 12.92], [-1.79, 3.14, 13.58], [0.87, 1.49, 13.56], [0.89, 4.77, 13.66], [0.91, 4.72, 15.5], [-1.8, 3.14, 15.45], [0.9, 1.54, 15.44], [-0.9, 1.57, 16.08], [-0.91, 4.71, 16.07], [1.82, 3.13, 16.07], [1.82, 3.13, 17.95], [-0.9, 1.57, 17.95], [-0.9, 4.71, 17.95], [-2.72, 4.71, 18.56], [0.02, 3.13, 18.56], [2.72, 1.55, 18.56], [-0.45, 7.04, 1.74], [-1.81, 9.4, 1.67], [-4.53, 9.42, 1.74], [-3.16, 7.05, 1.74], [0.91, 6.26, 3.92], [-0.45, 8.62, 3.92], [-3.16, 8.62, 3.92], [-1.81, 6.27, 3.95], [2.26, 5.48, 6.15], [-4.51, 7.84, 6.17], [-1.8, 7.84, 6.15], [-0.45, 5.47, 6.14], [-4.52, 9.41, 8.36], [-3.16, 7.04, 8.37], [-0.45, 7.05, 8.37], [-1.81, 9.4, 8.36], [-3.13, 8.56, 10.61], [-1.81, 6.25, 10.56], [0.85, 6.26, 10.62], [-0.42, 8.66, 10.61], [0.08, 6.29, 12.92], [-0.03, 9.35, 12.93], [-2.73, 7.92, 12.92], [-4.45, 7.86, 13.66], [-1.8, 6.28, 13.42], [-1.8, 9.42, 13.61], [-1.8, 9.42, 15.47], [-4.5, 7.84, 15.49], [-1.8, 6.27, 15.4], [-3.6, 6.27, 16.07], [-3.62, 9.43, 16.07], [-0.9, 7.84, 16.06], [-0.9, 7.84, 17.94], [-3.61, 6.27, 17.95], [-3.62, 9.42, 17.95], [-5.43, 9.42, 18.56], [-2.7, 7.84, 18.56], [0.0, 6.26, 18.56], [4.99, 7.04, 1.74], [3.63, 9.4, 1.67], [0.91, 9.42, 1.74], [2.28, 7.04, 1.74], [6.35, 6.26, 3.92], [4.99, 8.62, 3.92], [2.27, 8.62, 3.92], [3.63, 6.26, 3.95], [7.7, 5.48, 6.14], [0.91, 7.83, 6.18], [3.64, 7.83, 6.14], [5.0, 5.48, 6.13], [0.91, 9.4, 8.36], [2.27, 7.04, 8.38], [4.99, 7.04, 8.37], [3.63, 9.38, 8.35], [2.29, 8.56, 10.6], [3.63, 6.25, 10.57], [6.3, 6.26, 10.6], [5.01, 8.66, 10.6], [5.53, 6.28, 12.9], [5.41, 9.35, 12.9], [2.69, 7.92, 12.9], [0.92, 7.85, 13.6], [3.64, 6.28, 13.42], [3.63, 9.43, 13.59], [3.63, 9.42, 15.45], [0.92, 7.85, 15.46], [3.64, 6.28, 15.41], [1.84, 6.28, 16.07], [1.82, 9.41, 16.08], [4.54, 7.84, 16.05], [4.54, 7.84, 17.94], [1.83, 6.28, 17.95], [1.82, 9.41, 17.95], [0.0, 9.42, 18.56], [2.74, 7.84, 18.57], [5.44, 6.26, 18.57], [1.81, 3.11, 12.18]]}, "run_times": ["search for forms and paths on the learned potential PET-MAD, 16 runs (108 to 145 atoms): 2 to 760 s each on 8 vCPUs (AMD EPYC, Intel Xeon).", "search for forms and paths on the learned potential PET-MAD (145 atoms): 2,606 s on 16 vCPUs (AMD EPYC).", "r²SCAN relaxations of forms, paths and saddles in the DFT code, 19 runs (108 to 145 atoms): 278 to 3,519 s each on 8 vCPUs (AMD EPYC, Intel Xeon).", "r²SCAN single point, with a search for lower electronic states, in the DFT code, 10 runs (109 to 145 atoms): 42 to 54 s each on one H100.", "PBEsol stresses of the perfect crystal, for its lattice, in the DFT code (1 atoms): 5 s on 16 vCPUs (AMD EPYC).", "PBEsol single point, with a search for lower electronic states, in the DFT code, 4 runs (108 to 145 atoms): 24 to 31 s each on one H100.", "RPBE stresses of the perfect crystal, for its lattice, in the DFT code (1 atoms): 5 s on 16 vCPUs (AMD EPYC).", "RPBE single point, with a search for lower electronic states, in the DFT code, 4 runs (108 to 145 atoms): 24 to 30 s each on one H100.", "PBEsol single point, with a search for lower electronic states, in the DFT code, 3 runs (109 to 145 atoms): 147 to 433 s each on 16 vCPUs (AMD EPYC, AMD EPYC 9755, Intel Xeon).", "RPBE single point, with a search for lower electronic states, in the DFT code, 3 runs (109 to 145 atoms): 209 to 524 s each on 16 vCPUs (AMD EPYC 9755, Intel Xeon).", "r²SCAN single point, with a search for lower electronic states, in the DFT code, 2 runs (108 to 144 atoms): 42 to 49 s each on one H200.", "r²SCAN single point, with a search for lower electronic states, in the DFT code (108 atoms): 643 s on 16 vCPUs (Intel Xeon 6975P-C).", "PBEsol single point, with a search for lower electronic states, in the DFT code (108 atoms): 22 s on one H200.", "RPBE single point, with a search for lower electronic states, in the DFT code (108 atoms): 22 s on one H200."]}